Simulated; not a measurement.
{"formula": "Sr5P3H", "space_group": "P6_3/mcm", "property": "effective masses", "method": {"name": "r²SCAN+rVV10 without spin–orbit coupling or phonons, as the bare bands' conductivity masses, averaged over each edge's carriers at 300 K", "program": "The DFT code and BoltzTraP2 26.3.1", "known_error": "In our tests against HSE06 with spin–orbit coupling, r²SCAN's mean masses were 8% off for the electrons of 12 semiconductors and 13% off for the holes of nine, which were mostly too light."}, "notes": ["A carrier's mass is the harmonic mean over directions.", "The distance to the next band is the least at one k-point, among the states within 0.1 eV of the edge.", "Coordinates of k are in the reciprocal axes of the conventional cell.", "The remaining notes are on the crystal's structure and ground state.", "The gap in r²SCAN+rVV10 is typically 20 to 30% too narrow, by our tests."], "values": {"electron_mass_mₑ": 0.79, "electron_masses_by_direction_mₑ": {"in the ab plane": 1.2, "along c": 0.47}, "electron_density_of_states_mass_mₑ": 2.0, "effective_density_of_conduction_states_at_300_K_per_cm3": 7e+19, "conduction_bottom_at": "near k = (0.33, 0.27, 0)", "distance_to_the_next_conduction_band_eV": 0.0, "hole_mass_mₑ": 0.32, "hole_masses_by_direction_mₑ": {"in the ab plane": 0.46, "along c": 0.2}, "hole_density_of_states_mass_mₑ": 0.33, "effective_density_of_valence_states_at_300_K_per_cm3": 4.8e+18, "valence_top_at": "Γ", "distance_to_the_next_valence_band_eV": 0.98}, "structure": {"cell": {"a": 8.74, "c": 6.971}, "sites": [["Sr", "4d", "1/3", "2/3", 0], ["Sr", "6g", 0.2506, 0, 0.25], ["P", "6g", 0.6082, 0, 0.25], ["H", "2b", 0, 0, 0]], "relaxed_in": "r²SCAN+rVV10", "starting_structure": "a guess, made by putting other elements into another crystal's structure, and relaxing or resizing it with learned potentials"}, "ground_state": {"method": "r²SCAN+rVV10", "program": "dft", "energy_above_hull_meV_per_atom": 0, "magnetic_order": "none"}, "run_times": {"this_property": ["r²SCAN+rVV10 single point with band energies, 6 runs (18 atoms, 36 k-points): from 7 s (bands at 20 k-points) to 34 s (bands at 320 k-points) on 16 vCPUs, summing to 1.9 min.", "r²SCAN+rVV10 single point with band energies (18 atoms, 36 k-points, bands at 1 k-point): 15 s on 4 vCPUs (Intel Xeon).", "BoltzTraP2, band interpolation and Boltzmann transport (18 atoms, 6 bands, 270 irreducible k-points): 6 s on 4 vCPUs (AMD EPYC).", "Together these used 31 vCPU-minutes."]}}